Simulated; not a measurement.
{"formula": "MgSnP14", "space_group": "Pnma", "property": "Bader charges", "method": {"name": "r²SCAN, with Bader's analysis of the density", "program": "our DFT code", "known_error": "In our tests on over 100 crystals, our DFT code's and VASP's mean charges of an element differed by 0.01 e in the median, and by about 0.3 e at most, in perchlorates, where our DFT code's match a calculation with all the electrons."}, "notes": ["Sites are numbered by element in the order of the structure's list, and are given only where an element's atoms differ by 0.05 e or more.", "A Bader charge is not an oxidation state: in a salt it's usually smaller, and in an alloy it also counts how the atoms share the space.", "Our own script averages the atoms' charges, and gives any maximum of the density on a bond between two like atoms of a non-metal or metalloid to those atoms.", "The values leave out spin–orbit coupling.", "The remaining notes are on the crystal's structure and ground state.", "The gap in r²SCAN is typically 20 to 30% too narrow, by our tests."], "values": {"mean_charges_e": {"Mg": 1.62, "Sn": 0.8, "P": -0.17}, "charges_of_unlike_sites_e": {"P1": -0.54, "P2": -0.04, "P3": -0.57, "P4": -0.04, "P5": -0.04, "P6": -0.01, "P7": -0.02, "P8": -0.52, "P9": -0.02}, "mean_basin_volumes_Å3": {"Mg": 7.4, "Sn": 28.7, "P": 23.1}}, "structure": {"cell": {"a": 13.212, "b": 9.82, "c": 11.087}, "sites": [["Mg", "4c", 0.1786, 0.25, 0.0055], ["Sn", "4c", 0.3327, 0.25, 0.3997], ["P", "4c", 0.0285, 0.25, 0.1624], ["P", "4c", 0.0905, 0.25, 0.6072], ["P", "4c", 0.3276, 0.25, 0.1573], ["P", "4c", 0.4512, 0.25, 0.7769], ["P", "8d", 0.0244, 0.5763, 0.1529], ["P", "8d", 0.0602, 0.0819, 0.2882], ["P", "8d", 0.0809, 0.5788, 0.5908], ["P", "8d", 0.1391, 0.0477, 0.8652], ["P", "8d", 0.1799, 0.0762, 0.6759]], "relaxed_in": "r²SCAN", "starting_structure": "a guess, made by putting other elements into another crystal's structure, and relaxing or resizing it with learned potentials"}, "ground_state": {"method": "r²SCAN", "program": "our DFT code", "energy_above_hull_meV_per_atom": 6, "magnetic_order": "none"}, "run_times": {"this_property": ["Our DFT code, r²SCAN single point with Bader charges (64 atoms, 36 k-points): 53 s on 16 vCPUs (AMD EPYC)."]}}